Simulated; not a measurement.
{"formula": "Pd12Au6Al", "space_group": "R-3", "property": "plasma frequency and Fermi velocity", "method": {"name": "r²SCAN", "program": "The DFT code and BoltzTraP2 26.3.1", "known_error": "In our tests on 28 metals, its plasma frequencies missed the measured ones by 13% in the median and were mostly too high, most of all in the magnets Fe and FeSn, at 1.7 and 2.6 times the measured."}, "caution": "Some of these results are doubtful; see the notes after them.", "structure": {"cell": {"a": 12.236, "c": 6.872}, "sites": [["Pd", "18f", 0.0174, 0.1371, 0.6721], ["Pd", "18f", 0.0761, 0.5628, 0.6653], ["Au", "18f", 0.0338, 0.2795, 0.3369], ["Al", "3a", 0, 0, 0]], "relaxed_in": "r²SCAN", "starting_structure": "a guess, made by putting other elements into a known structure and scaling its cell"}, "values": {"plasma_frequency_eV": null, "rms_fermi_velocity_1e5_m_per_s": null, "resistivity_times_mean_free_path_1e-16_ohm_m2": null}, "ground_state": {"method": "r²SCAN", "program": "dft", "energy_above_hull_meV_per_atom": 13, "magnetic_order": "none"}, "notes_on_the_results": {"notes": ["The sums over the Fermi surface are at 300 K, without spin–orbit coupling. The plasma frequency is Drude's, unscreened. All electrons are taken to have one mean free path λ, which isn't calculated. Correlations that make electrons heavier are left out. The figures below failed a check, so they are only a guide, and aren't given as values.", "The plasma frequency is 3.02 eV in the ab plane and 4.39 along c, with a root mean square of 3.54. The root-mean-square velocity is 2.96 × 10⁵ m/s. On their own k-mesh, these sums have 0.85 states per eV and atom at the Fermi level.", "The resistivity times λ is 21.8 × 10⁻¹⁶ Ω m² in the ab plane and 10.8 along c, with a harmonic mean of 16.3.", "These figures aren't quite converged: between the two densest k-meshes that were used, the lowest, the middle and the highest plasma frequency differ by 0.14, 0.14 and 0.20 eV, and their root mean square by 4%.", "These figures fail our check of the slopes at some points, where the interpolated ones are about 7% too shallow."]}, "run_times": {"this_property": ["r²SCAN single point with band energies, 31 runs (19 atoms, 175 k-points): from 23 s (bands at 50 k-points) to 1.8 min (bands at 543 k-points) on 16 vCPUs (Intel Xeon), summing to 39 min.", "BoltzTraP2, band interpolation and Boltzmann transport, 5 runs (19 atoms, 14 bands): from 5 s (50 irreducible k-points) to 76 s (2,754 irreducible k-points) on 4 vCPUs (AMD EPYC), summing to 2.2 min.", "BoltzTraP2, band interpolation and Boltzmann transport (19 atoms, 14 bands, 8,143 irreducible k-points): 4.2 min on 32 vCPUs (AMD EPYC).", "Together these used 13 vCPU-hours."]}}